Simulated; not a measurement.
{"material": "Pm-3m CuAu₃(110) on Pnma Bi₂S₃(100)", "family": "metals on semiconductors and insulators", "design": {"substrate": "Bi2S3", "film": "CuAu3", "fit": 1}, "method": "One abrupt interface between two stoichiometric slabs in vacuum, at 0 K, with the film strained to the substrate. Indices are on the axes of each space group's standard setting. Each crystal was relaxed beforehand in r²SCAN+rVV10 in VASP. The learned potential PET-MAD ranked its faces and endings, and with D3 chose the arrangement, and but for magnetic metals and some other magnets set the film's thinning and inner displacements and each slab's far face, which DFT holds as they are. r²SCAN+rVV10 in our DFT code (PAW, 480 eV, dipole correction) relaxed up to 6 Å on each side of the interface, and the same atoms of each slab alone, for up to three pairs of endings. The values are those of the pair with the highest work of separation less the cost of its two cuts, which is the potential's less what the bare slabs gain in DFT. Band edges are those of the unstrained bulk crystals in HSE06, plus any spin–orbit shift, lined up by the atoms' potentials in each slab's middle, and followed to the interface along any field there. The spin–orbit shifts of Bi₂S₃ are HSE06's own, on that build. They're how far the whole zone's edges move, against the mean potential, when the coupling is turned on.", "check_against_measurements": {"summary": "The barriers were compared with published measurements on 249 pairs, whatever face was measured and with a pair's two barriers related by its measured gap, and were 0.45 eV off for electrons and 0.53 for holes (root mean square), with the largest misses on wide gaps. Their differences between two substrates under one metal beat predicting none, though for electrons only narrowly without the gaps of over 5 eV, but those between two metals on one substrate didn't: they were 0.44 eV off against 0.38, though 70% of those measured at 0.2 eV or more had the right sign. The works were compared with those of 62 pairs, mostly from liquid drops on ceramics or glass and then raised by 28% (the median by which the solid metals' calculated surface energies exceed their liquids' measured surface tensions), and were 0.76 J/m² too high on average, most of all on nitrides, SiC and diamond, and their differences were worse than predicting none (1.04 against 0.54 J/m²). The dipole is unchecked. Where two metals' barriers were calculated to differ by 0.65 eV or more, the measured difference was typically a third of that, so a ranking of metals is the calculation's, and may not hold in real contacts. The 25 electron barriers that were calculated at 0.6 eV or less, with 1.5 eV or more for holes, were 0.5 eV too low on average. About a fifth of the library was added after this comparison: most of its magnets, ordered alloys and semimetals, every crystal of over 24 atoms, and those with Pr, Nd or a noble gas. Eleven electron barriers with those metals, seven of them Cr's, were then 0.77 eV off, or 0.43 without Cr on BN, which was 2.2 eV too low. Three more were stopped unfinished.", "properties": {"electron barrier": {"bar": "missed, with an error in a change of substrate of 0.63 eV, against a bar of 0.40 and 1.31 for predicting no change", "least_change_taken_as_resolved": "0.65 eV"}, "hole barrier": {"bar": "missed, with an error in a change of substrate of 0.80 eV, against a bar of 0.40 and 1.71 for predicting no change", "least_change_taken_as_resolved": "0.8 eV"}}, "failed": {"a barrier's change between two metals on one substrate": "an error of 0.44 eV, against a bar of 0.40 and 0.38 for predicting no change", "work of separation": "an error in a change of 1.04 J/m², against a bar of 0.45 and 0.54 for predicting no change"}}, "known_limit": "Against measurements of liquid metals on crystals with a gap, this method's works of separation did worse than predicting no change. They are those of ideal, clean faces, and can be many times the measured ones, above all on diamond, SiC and nitrides.", "warnings": ["Nothing tests how far the two crystals would react in time, or whether this interface could be grown. Other faces, endings or oxygen contents can give very different values."], "caution": "Some of these results are doubtful; see the notes after them.", "substrate": {"formula": "Bi2S3", "space_group": "Pnma", "lattice_lengths_A": [11.379, 3.986, 11.102], "face": "(100)", "cells_in_the_ending": 1, "outer_planes_before_relaxing": "S, Bi at 0.6 Å, S at 1.0 Å, S at 1.9 Å", "on_the_relaxed_bare_face": "each element's outermost atom lies at a depth of 0.0 Å for S and 0.8 Å for Bi", "hse06_gap_eV": 1.47, "r2scan_rvv10_gap_without_spin_orbit_coupling_eV": 1.64, "spin_orbit_coupling_included": true, "bare_ionisation_energy_eV": 6.13, "bare_electron_affinity_eV": 4.66}, "film": {"formula": "CuAu3", "space_group": "Pm-3m", "lattice_lengths_A": [3.999, 3.999, 3.999], "face": "(110)", "cells_in_the_ending": 1, "outer_planes_before_relaxing": "CuAu, Au₂ at 1.4 Å, CuAu at 2.8 Å", "on_the_relaxed_bare_face": "each element's outermost atom lies at a depth of 0.0 Å for Au and 0.1 Å for Cu", "note": "The lattice lengths are the unstrained crystal's, and the bare levels the strained film's.", "bare_work_function_eV": 4.76}, "fit": "2 cells of CuAu₃(110) on 1 of Bi₂S₃(100), with [001] along [010], in 44.3 Å² and 80 atoms; the film is strained by −0.3% and −1.8% in the plane and +1.7% along its normal", "values": {"electron_barrier_eV": null, "hole_barrier_eV": null, "work_of_separation_J_per_m2": 0.9, "shortest_distance_across_A": 2.23, "interface_dipole_eV": null}, "standard_errors": {"work_of_separation_J_per_m2": 0.06, "electron_barrier_eV": null, "hole_barrier_eV": null, "interface_dipole_eV": null, "shortest_distance_across_A": 0.03}, "definitions": {"electron_barrier_eV": "The substrate's conduction edge less the Fermi level.", "hole_barrier_eV": "The Fermi level less the substrate's valence edge.", "work_of_separation_J_per_m2": "The energy to part the interface into two relaxed slabs, with the film still strained.", "shortest_distance_across_A": "The shortest distance between an atom of the substrate and one of the film.", "interface_dipole_eV": "How far joining raises the film's levels against the substrate's, from where a common vacuum level puts them.", "standard_errors": "Rough allowances for tied endings, a field in a slab, charge in r²SCAN's bands or a semimetal's gap on the k-mesh. They aren't statistical, and leave out the method's own error."}, "search": ["the learned potential PET-MAD, with D3's dispersion, relaxed 32 placings of 3 pairs of endings, and has a work of separation of 0.98 J/m² for this one", "Bi₂S₃ ends, before relaxing and in one cell of its face, in S, Bi at 0.6 Å, S at 1.0 Å, S at 1.9 Å", "CuAu₃ ends, before relaxing and in one cell of its face, in CuAu, Au₂ at 1.4 Å, CuAu at 2.8 Å"], "other_endings": null, "bonding": "shortest distance across 2.23 Å (Cu–S, the film's atom first); contacts within 1.17 times their covalent radii and 0.7 Å of both atoms' shortest: Cu–S 2.3 per nm² at 2.23 Å, Au–S 2.3 per nm² at 2.51 Å, Au–Bi 2.3 per nm² at 2.82 Å", "structure": {"cell_A": [[3.986, 0.0, 0.0], [0.0, 11.102, 0.0], [0.0, 0.0, 50.4]], "symbols": "S Bi S S Bi Bi S S Bi S S Bi S S Bi Bi S S Bi S S Bi S S Bi Bi S S Bi S S Bi S S Bi Bi S S Bi S Au Au Cu Au Au Au Cu Au Au Au Cu Au Au Au Cu Au Au Au Cu Au Au Au Cu Au Au Au Cu Au Au Au Cu Au Au Au Cu Au Au Au Cu Au", "substrate_atoms": 40, "positions_from_the_learned_potential_A": [[0.99, 2.11, 6.91], [2.98, 0.49, 7.67], [2.98, 5.05, 7.87], [0.99, 9.66, 8.89], [0.99, 3.84, 9.09], [2.98, 7.55, 9.66], [2.98, 1.47, 10.02], [0.99, 6.19, 10.84], [0.99, 10.81, 11.25], [2.98, 9.01, 11.89], [1.0, 3.41, 12.71], [2.99, 5.19, 13.32], [2.99, 0.63, 13.76], [1.0, 6.98, 14.59], [1.0, 1.94, 14.98], [2.99, 9.17, 15.31], [2.99, 4.12, 15.7], [1.0, 10.47, 16.53], [1.0, 5.91, 16.97], [2.99, 7.69, 17.58], [1.0, 2.14, 18.4], [2.99, 0.36, 19.01], [2.99, 4.92, 19.44], [1.0, 9.67, 20.28], [1.0, 3.62, 20.67], [2.99, 7.49, 21.0], [2.99, 1.43, 21.39], [1.0, 6.18, 22.22], [1.0, 10.74, 22.66], [2.99, 8.96, 23.27], [0.94, 3.5, 24.13], [2.91, 5.37, 24.66], [2.95, 0.65, 25.21], [0.95, 7.1, 25.91], [0.97, 2.04, 26.34], [2.91, 9.29, 26.78], [2.91, 4.15, 27.06], [0.99, 10.54, 28.13], [0.92, 5.79, 28.28], [2.9, 7.58, 28.93], [3.74, 3.38, 43.49], [3.74, 6.24, 43.48], [1.74, 7.59, 42.19], [1.74, 4.81, 42.14], [3.74, 6.19, 40.64], [3.74, 3.43, 40.64], [1.74, 4.82, 39.22], [1.74, 7.59, 39.24], [3.74, 3.43, 37.79], [3.74, 6.2, 37.79], [1.74, 7.59, 36.35], [1.74, 4.81, 36.35], [3.74, 6.21, 34.93], [3.74, 3.43, 34.93], [1.76, 4.82, 33.53], [1.76, 7.6, 33.5], [3.75, 3.38, 32.02], [3.79, 6.2, 32.02], [1.8, 7.67, 30.87], [1.78, 4.71, 30.76], [3.74, 8.93, 43.49], [3.74, 0.69, 43.48], [1.74, 2.04, 42.19], [1.74, 10.36, 42.14], [3.74, 0.64, 40.64], [3.74, 8.98, 40.64], [1.74, 10.37, 39.22], [1.74, 2.04, 39.24], [3.74, 8.98, 37.79], [3.74, 0.65, 37.79], [1.74, 2.04, 36.35], [1.74, 10.36, 36.35], [3.74, 0.63, 34.92], [3.74, 8.98, 34.92], [1.75, 10.37, 33.36], [1.74, 2.02, 33.55], [3.77, 9.02, 31.98], [3.71, 0.64, 31.96], [1.74, 2.04, 30.88], [1.74, 10.47, 30.48]], "relaxed_positions_A": [[0.99, 2.11, 6.91], [2.98, 0.49, 7.67], [2.98, 5.05, 7.87], [0.99, 9.66, 8.89], [0.99, 3.84, 9.09], [2.98, 7.55, 9.66], [2.98, 1.47, 10.02], [0.99, 6.19, 10.84], [0.99, 10.81, 11.25], [2.98, 9.01, 11.89], [1.0, 3.41, 12.71], [2.99, 5.19, 13.32], [2.99, 0.63, 13.76], [1.0, 6.98, 14.59], [1.0, 1.94, 14.98], [2.99, 9.17, 15.31], [2.99, 4.12, 15.7], [1.0, 10.47, 16.53], [1.0, 5.91, 16.97], [2.99, 7.69, 17.58], [1.0, 2.14, 18.4], [2.99, 0.36, 19.01], [2.99, 4.92, 19.44], [1.0, 9.67, 20.28], [1.0, 3.62, 20.67], [2.99, 7.49, 21.0], [2.99, 1.43, 21.39], [1.0, 6.18, 22.22], [1.0, 10.74, 22.66], [2.99, 8.96, 23.27], [0.93, 3.5, 24.11], [2.91, 5.38, 24.71], [2.94, 0.63, 25.17], [0.94, 7.08, 25.9], [0.96, 2.03, 26.28], [2.94, 9.29, 26.83], [2.9, 4.13, 27.08], [1.0, 10.56, 28.15], [0.91, 5.78, 28.34], [2.88, 7.59, 28.95], [3.74, 3.37, 43.51], [3.74, 6.23, 43.5], [1.75, 7.58, 42.21], [1.75, 4.8, 42.16], [3.74, 6.18, 40.66], [3.74, 3.42, 40.66], [1.75, 4.8, 39.24], [1.75, 7.57, 39.26], [3.74, 3.41, 37.81], [3.74, 6.19, 37.81], [1.75, 7.57, 36.37], [1.75, 4.8, 36.37], [3.75, 6.19, 34.94], [3.75, 3.41, 34.93], [1.78, 4.81, 33.55], [1.77, 7.6, 33.52], [3.75, 3.38, 32.06], [3.8, 6.2, 32.06], [1.81, 7.64, 30.91], [1.79, 4.73, 30.8], [3.74, 8.92, 43.51], [3.74, 0.68, 43.5], [1.75, 2.02, 42.21], [1.75, 10.35, 42.16], [3.74, 0.63, 40.66], [3.74, 8.97, 40.66], [1.75, 10.35, 39.24], [1.75, 2.02, 39.26], [3.74, 8.96, 37.81], [3.74, 0.63, 37.81], [1.75, 2.02, 36.37], [1.75, 10.35, 36.37], [3.75, 0.61, 34.92], [3.75, 8.97, 34.94], [1.76, 10.36, 33.37], [1.75, 2.0, 33.55], [3.77, 9.02, 32.02], [3.72, 0.65, 31.96], [1.74, 2.05, 30.89], [1.74, 10.44, 30.54]], "largest_force_eV_per_A": 0.02}, "notes_on_the_results": {"warnings": ["The comparison with measurements had no search of the whole zone, and took every spin–orbit shift from r²SCAN, so it doesn't test how the edges of Bi₂S₃ are found here.", "Another pair of endings ties with the first, in this ranking or in the potential's alone, so its values could have come first."], "why_null": "Values of electron_barrier_eV, hole_barrier_eV, interface_dipole_eV and other_endings that aren't known to be sound are left out."}, "run_times": ["structure search with the learned potential PET-MAD and D3 (80 atoms): 190 s on 16 vCPUs (AMD EPYC).", "r²SCAN+rVV10 potentials and edges of a bulk crystal in our DFT code (20 atoms): 10 s on 16 vCPUs (Intel Xeon).", "HSE06 band edges of a bulk crystal in our DFT code (20 atoms): 10 s on 60 vCPUs (AMD EPYC).", "r²SCAN+rVV10 relaxation of a slab in our DFT code, 7 runs (40 to 80 atoms): 40 to 419 s each on 16 vCPUs (Intel Xeon).", "r²SCAN+rVV10 single point of a slab in our DFT code, 7 runs (40 to 80 atoms): 35 to 415 s each on 16 vCPUs (AMD EPYC, Intel Xeon).", "HSE06 band edges of Bi₂S₃, at listed points and over the zone, in our DFT code (20 atoms): 26 s on 16 vCPUs (AMD EPYC).", "HSE06 band edges of Bi₂S₃ over the zone, without and with spin–orbit coupling, each started from r²SCAN, in our DFT code (20 atoms): 191 s on 16 vCPUs (Intel Xeon)."]}